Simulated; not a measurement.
{"material": "Cmc2₁ Si₂N₂O(110) on P-31m BaSb₂O₆(10-11)", "family": "junctions of semiconductors and insulators", "design": {"substrate": "BaSb2O6", "film": "Si2N2O", "fit": 1}, "method": "One abrupt interface between two stoichiometric slabs in vacuum, at 0 K, with the film strained to the substrate. Indices are on the axes of each space group's standard setting. Each crystal was relaxed beforehand in r²SCAN+rVV10 in VASP. The learned potential PET-MAD ranked its faces and endings, and with D3 chose the arrangement, and but for magnetic metals and some other magnets set the film's thinning and inner displacements and each slab's far face, which DFT holds as they are. r²SCAN+rVV10 in our DFT code (PAW, 480 eV, dipole correction) relaxed up to 6 Å on each side of the interface, and the same atoms of each slab alone, for up to three pairs of endings. The values are those of the pair with the highest work of separation less the cost of its two cuts, which is the potential's less what the bare slabs gain in DFT. Band edges are those of the unstrained bulk crystals in HSE06, plus any spin–orbit shift from r²SCAN in VASP, lined up by the atoms' potentials in each slab's middle, and followed to the interface along any field there.", "check_against_measurements": {"summary": "The valence offsets were compared with published measurements on 103 pairs, whatever face was measured, and the conduction offsets on 40, many of them derived from measured gaps. They were 0.91 and 0.93 eV off (root mean square). Half of the valence offsets were within 0.38 eV, but 19 missed by over 1 eV, and the worst by 3.9 eV. Sorted afterwards, those with a face that is said to be made neutral by a partly filled plane, or with a warning of a field, did no better than predicting no change, and those with a gap of over 6 eV were about 1.2 eV off. The work and the dipole are unchecked. About a fifth of the library was added after this comparison: most of its magnets, ordered alloys and semimetals, every crystal of over 24 atoms, and those with Pr, Nd or a noble gas.", "properties": {"valence offset": {"bar": "missed, with a mean error in a change of 0.92 eV, against a bar of 0.35 and 1.76 for predicting no change", "least_change_taken_as_resolved": "0.95 eV"}, "conduction offset": {"bar": "missed, with a mean error in a change of 0.70 eV, against a bar of 0.35 and 1.42 for predicting no change", "least_change_taken_as_resolved": "0.95 eV"}}}, "warnings": ["Nothing tests how far the two crystals would react in time, or whether this interface could be grown. Other faces, endings or oxygen contents can give very different values."], "substrate": {"formula": "BaSb2O6", "space_group": "P-31m", "lattice_lengths_A": [5.313, 5.313, 5.758], "face": "(10-11)", "cells_in_the_ending": 1, "outer_planes_before_relaxing": "O₂, Sb at 0.5 Å, BaO at 1.0 Å, O at 1.4 Å", "on_the_relaxed_bare_face": "each element's outermost atom lies at a depth of 0.0 Å for O, 0.7 Å for Sb and 1.0 Å for Ba", "hse06_gap_eV": 4.87, "r2scan_rvv10_gap_without_spin_orbit_coupling_eV": 3.77, "spin_orbit_coupling_included": true, "bare_ionisation_energy_eV": 8.55, "bare_electron_affinity_eV": 3.69}, "film": {"formula": "Si2N2O", "space_group": "Cmc2_1", "lattice_lengths_A": [8.874, 5.489, 4.849], "face": "(110)", "cells_in_the_ending": 1, "outer_planes_before_relaxing": "SiN, O at 0.6 Å, N at 1.2 Å, Si₂ at 1.6 Å", "on_the_relaxed_bare_face": "each element's outermost atom lies at a depth of 0.0 Å for N, 0.4 Å for Si and 0.5 Å for O", "note": "The lattice lengths are the unstrained crystal's, and the bare levels the strained film's.", "hse06_gap_eV": 6.65, "r2scan_rvv10_gap_without_spin_orbit_coupling_eV": 5.54, "spin_orbit_coupling_included": false, "bare_ionisation_energy_eV": 7.92, "bare_electron_affinity_eV": 1.27}, "fit": "3 cells of Si₂N₂O(110) on 2 of BaSb₂O₆(10-11), with [1-10] along [1-210], in 78.3 Å² and 228 atoms; the film is strained by +1.8% and +1.3% in the plane and −1.1% along its normal", "values": {"valence_offset_eV": 2.0, "conduction_offset_eV": 3.79, "work_of_separation_J_per_m2": 1.71, "shortest_distance_across_A": 1.7, "interface_dipole_eV": 1.38, "alignment": "staggered (type II), with the lower conduction edge in BaSb₂O₆ and the higher valence edge in Si₂N₂O"}, "standard_errors": {}, "definitions": {"valence_offset_eV": "The film's valence edge less the substrate's.", "conduction_offset_eV": "The film's conduction edge less the substrate's.", "work_of_separation_J_per_m2": "The energy to part the interface into two relaxed slabs, with the film still strained.", "shortest_distance_across_A": "The shortest distance between an atom of the substrate and one of the film.", "interface_dipole_eV": "How far joining raises the film's levels against the substrate's, from where a common vacuum level puts them."}, "search": ["the learned potential PET-MAD, with D3's dispersion, relaxed 32 placings, and has a work of separation of 1.77 J/m² for this one", "BaSb₂O₆ ends, before relaxing and in one cell of its face, in O₂, Sb at 0.5 Å, BaO at 1.0 Å, O at 1.4 Å", "Si₂N₂O ends, before relaxing and in one cell of its face, in SiN, O at 0.6 Å, N at 1.2 Å, Si₂ at 1.6 Å"], "other_endings": [], "bonding": "shortest distance across 1.70 Å (Si–O, the film's atom first); contacts within 1.17 times their covalent radii and 0.7 Å of both atoms' shortest: Si–O 3.8 per nm² at 1.70–1.76 Å, N–Sb 1.3 per nm² at 2.00 Å, N–Ba 2.6 per nm² at 2.61–3.30 Å, O–Ba 1.3 per nm² at 2.88 Å", "structure": {"cell_A": [[5.313, 0.0, 0.0], [0.0, 14.742, 0.0], [0.0, 0.0, 51.84]], "symbols": "O O Sb O Ba O Sb O O O O Sb O Ba O Sb O O O O Sb O Ba O Sb O O O O Sb O Ba O Sb O O O O Sb O Ba O Sb O O O O Sb O Ba O Sb O O O O Sb O Ba O Sb O O O O Sb O Ba O Sb O O O O Sb O Ba O Sb O O O O Sb O Ba O Sb O O O O Sb O Ba O Sb O O O O Sb O Ba O Sb O O N Si O N Si Si N O Si N N Si O N Si Si N O Si N N Si O N Si Si N O Si N N Si O N Si Si N O Si N N Si O N Si Si N O Si N N Si O N Si Si N O Si N N Si O N Si Si N O Si N N Si O N Si Si N O Si N N Si O N Si Si N O Si N N Si O N Si Si N O Si N N Si O N Si Si N O Si N N Si O N Si Si N O Si N", "substrate_atoms": 108, "positions_from_the_learned_potential_A": [[1.59, 4.4, 6.78], [0.39, 1.65, 6.75], [0.04, 3.34, 7.46], [4.32, 5.06, 7.49], [2.54, 0.35, 7.78], [3.63, 2.74, 8.29], [2.65, 4.48, 8.44], [2.05, 6.35, 8.9], [1.06, 3.46, 9.13], [1.65, 0.09, 10.29], [3.31, 4.65, 10.33], [2.66, 6.46, 10.81], [4.3, 0.77, 11.15], [5.27, 3.26, 11.49], [1.02, 5.73, 11.72], [2.66, 0.04, 12.03], [2.04, 1.88, 12.53], [3.68, 6.39, 12.55], [4.29, 2.98, 13.91], [3.27, 0.13, 13.93], [2.66, 1.96, 14.43], [1.64, 3.65, 14.74], [2.66, 6.12, 15.03], [1.02, 1.23, 15.31], [0.0, 2.92, 15.63], [4.7, 4.75, 16.12], [3.68, 1.9, 16.14], [1.64, 5.85, 17.51], [0.61, 3.0, 17.52], [5.31, 4.83, 18.02], [4.29, 6.52, 18.34], [2.66, 1.63, 18.62], [3.68, 4.1, 18.9], [2.66, 5.79, 19.22], [4.7, 0.25, 19.72], [1.02, 4.77, 19.74], [1.64, 1.36, 21.1], [3.27, 5.87, 21.12], [5.31, 0.33, 21.62], [4.29, 2.04, 21.96], [5.31, 4.5, 22.18], [1.03, 6.96, 22.54], [2.65, 1.32, 22.83], [2.02, 3.16, 23.36], [1.02, 0.31, 23.34], [4.34, 4.36, 24.75], [3.26, 1.47, 24.76], [2.73, 3.3, 25.23], [1.6, 4.85, 25.52], [5.2, 14.7, 25.79], [0.84, 2.41, 26.56], [5.28, 4.39, 26.53], [5.28, 6.35, 26.83], [3.56, 3.47, 26.98], [4.25, 11.77, 6.78], [3.04, 9.02, 6.75], [2.7, 10.71, 7.46], [1.66, 12.43, 7.49], [5.19, 7.72, 7.78], [0.97, 10.11, 8.29], [5.31, 11.86, 8.44], [4.7, 13.72, 8.9], [3.71, 10.83, 9.13], [4.31, 7.47, 10.29], [0.65, 12.02, 10.33], [5.31, 13.83, 10.81], [1.64, 8.14, 11.15], [2.61, 10.63, 11.49], [3.68, 13.1, 11.72], [0.0, 7.42, 12.03], [4.7, 9.25, 12.53], [1.02, 13.77, 12.55], [1.64, 10.35, 13.91], [0.61, 7.5, 13.93], [5.31, 9.33, 14.43], [4.29, 11.02, 14.74], [0.0, 13.5, 15.03], [3.68, 8.6, 15.31], [2.66, 10.29, 15.63], [2.04, 12.12, 16.12], [1.02, 9.27, 16.14], [4.29, 13.23, 17.51], [3.27, 10.37, 17.52], [2.66, 12.2, 18.02], [1.64, 13.89, 18.34], [-0.0, 9.0, 18.62], [1.02, 11.47, 18.9], [0.0, 13.16, 19.22], [2.04, 7.62, 19.72], [3.68, 12.14, 19.74], [4.29, 8.73, 21.1], [0.61, 13.24, 21.12], [2.66, 7.71, 21.62], [1.64, 9.38, 21.98], [2.71, 11.88, 22.1], [3.68, 14.38, 22.53], [5.31, 8.62, 22.82], [4.6, 10.41, 23.23], [3.67, 7.62, 23.36], [1.57, 11.55, 24.44], [0.53, 8.83, 24.81], [5.22, 10.69, 25.07], [4.26, 12.4, 24.92], [2.84, 7.64, 25.95], [3.55, 10.27, 26.15], [2.64, 12.02, 26.0], [2.45, 13.81, 26.38], [0.85, 11.27, 26.81], [4.5, 6.3, 45.09], [4.12, 4.81, 44.66], [2.63, 4.24, 44.55], [5.31, 3.83, 43.98], [5.07, 2.13, 43.72], [1.45, 4.61, 43.44], [1.25, 6.3, 43.14], [3.93, 6.89, 42.52], [2.37, 2.16, 42.06], [1.95, 3.84, 41.98], [2.21, 6.3, 40.53], [1.82, 4.62, 40.45], [0.3, 4.39, 39.92], [2.96, 3.84, 39.39], [2.71, 2.16, 39.06], [4.41, 4.61, 38.84], [4.16, 6.3, 38.51], [1.5, 6.85, 37.99], [5.29, 2.16, 37.45], [4.9, 3.84, 37.37], [5.17, 6.29, 35.91], [4.76, 4.62, 35.84], [3.24, 4.39, 35.3], [0.59, 3.84, 34.77], [0.34, 2.16, 34.45], [2.04, 4.61, 34.22], [1.79, 6.3, 33.9], [4.44, 6.85, 33.37], [2.93, 2.15, 32.82], [2.56, 3.83, 32.78], [2.71, 6.29, 31.3], [2.35, 4.6, 31.26], [0.77, 4.39, 30.95], [3.49, 3.83, 30.17], [3.37, 2.14, 29.8], [4.96, 4.65, 29.79], [4.67, 6.29, 29.44], [2.02, 6.76, 28.65], [0.74, 2.32, 28.28], [0.45, 3.99, 28.44], [4.5, 1.39, 45.09], [4.12, 14.64, 44.66], [2.63, 14.07, 44.55], [5.31, 13.66, 43.98], [5.07, 11.96, 43.72], [1.45, 14.44, 43.44], [1.25, 1.39, 43.14], [3.93, 1.97, 42.52], [2.37, 11.99, 42.06], [1.95, 13.67, 41.98], [2.21, 1.38, 40.53], [1.82, 14.45, 40.45], [0.3, 14.22, 39.92], [2.96, 13.67, 39.39], [2.71, 11.99, 39.06], [4.41, 14.44, 38.84], [4.16, 1.39, 38.51], [1.5, 1.94, 37.99], [5.29, 11.98, 37.45], [4.9, 13.66, 37.37], [5.17, 1.38, 35.91], [4.76, 14.44, 35.84], [3.24, 14.22, 35.3], [0.59, 13.67, 34.77], [0.34, 11.99, 34.45], [2.04, 14.44, 34.22], [1.79, 1.39, 33.9], [4.44, 1.94, 33.37], [2.92, 11.99, 32.82], [2.51, 13.67, 32.76], [2.9, 1.38, 31.29], [2.43, 14.45, 31.21], [0.9, 14.33, 30.68], [3.59, 13.68, 30.19], [3.37, 12.0, 29.86], [5.04, 14.43, 29.52], [4.81, 1.41, 29.12], [2.16, 1.77, 28.77], [0.59, 12.01, 28.34], [0.1, 13.56, 28.16], [4.5, 11.21, 45.09], [4.12, 9.72, 44.66], [2.63, 9.16, 44.55], [5.31, 8.75, 43.98], [5.07, 7.04, 43.72], [1.45, 9.53, 43.44], [1.25, 11.22, 43.14], [3.93, 11.8, 42.52], [2.37, 7.08, 42.06], [1.95, 8.76, 41.98], [2.21, 11.21, 40.53], [1.82, 9.53, 40.45], [0.3, 9.31, 39.92], [2.96, 8.76, 39.39], [2.71, 7.07, 39.06], [4.41, 9.53, 38.84], [4.16, 11.21, 38.51], [1.5, 11.77, 37.99], [5.29, 7.07, 37.45], [4.9, 8.75, 37.37], [5.17, 11.21, 35.91], [4.76, 9.53, 35.84], [3.24, 9.31, 35.3], [0.59, 8.76, 34.77], [0.34, 7.07, 34.45], [2.04, 9.53, 34.22], [1.79, 11.21, 33.9], [4.44, 11.77, 33.37], [2.91, 7.08, 32.82], [2.51, 8.76, 32.75], [2.79, 11.21, 31.29], [2.34, 9.54, 31.2], [0.8, 9.31, 30.72], [3.44, 8.75, 30.13], [3.18, 7.07, 29.84], [4.96, 9.44, 29.53], [4.76, 11.15, 29.29], [2.18, 11.76, 28.74], [0.39, 7.07, 28.3], [0.07, 8.66, 28.13]], "relaxed_positions_A": [[1.59, 4.4, 6.78], [0.39, 1.65, 6.75], [0.04, 3.34, 7.46], [4.32, 5.06, 7.49], [2.54, 0.35, 7.78], [3.63, 2.74, 8.29], [2.65, 4.48, 8.44], [2.05, 6.35, 8.9], [1.06, 3.46, 9.13], [1.65, 0.09, 10.29], [3.31, 4.65, 10.33], [2.66, 6.46, 10.81], [4.3, 0.77, 11.15], [5.27, 3.26, 11.49], [1.02, 5.73, 11.72], [2.66, 0.04, 12.03], [2.04, 1.88, 12.53], [3.68, 6.39, 12.55], [4.29, 2.98, 13.91], [3.27, 0.13, 13.93], [2.66, 1.96, 14.43], [1.64, 3.65, 14.74], [2.66, 6.12, 15.03], [1.02, 1.23, 15.31], [0.0, 2.92, 15.63], [4.7, 4.75, 16.12], [3.68, 1.9, 16.14], [1.64, 5.85, 17.51], [0.61, 3.0, 17.52], [5.31, 4.83, 18.02], [4.29, 6.52, 18.34], [2.66, 1.63, 18.62], [3.68, 4.1, 18.9], [2.66, 5.79, 19.22], [4.7, 0.25, 19.72], [1.02, 4.77, 19.74], [1.64, 1.36, 21.1], [3.27, 5.87, 21.12], [5.31, 0.33, 21.62], [4.28, 2.03, 21.94], [5.31, 4.5, 22.23], [1.03, 6.96, 22.52], [2.65, 1.31, 22.83], [2.01, 3.13, 23.35], [1.02, 0.29, 23.33], [4.32, 4.32, 24.72], [3.26, 1.45, 24.74], [2.7, 3.26, 25.23], [1.58, 4.81, 25.47], [5.18, 14.69, 25.8], [0.88, 2.4, 26.49], [5.27, 4.37, 26.49], [5.27, 6.31, 26.78], [3.56, 3.43, 26.95], [4.25, 11.77, 6.78], [3.04, 9.02, 6.75], [2.7, 10.71, 7.46], [1.66, 12.43, 7.49], [5.19, 7.72, 7.78], [0.97, 10.11, 8.29], [5.31, 11.86, 8.44], [4.7, 13.72, 8.9], [3.71, 10.83, 9.13], [4.31, 7.47, 10.29], [0.65, 12.02, 10.33], [5.31, 13.83, 10.81], [1.64, 8.14, 11.15], [2.61, 10.63, 11.49], [3.68, 13.1, 11.72], [0.0, 7.42, 12.03], [4.7, 9.25, 12.53], [1.02, 13.77, 12.55], [1.64, 10.35, 13.91], [0.61, 7.5, 13.93], [5.31, 9.33, 14.43], [4.29, 11.02, 14.74], [0.0, 13.5, 15.03], [3.68, 8.6, 15.31], [2.66, 10.29, 15.63], [2.04, 12.12, 16.12], [1.02, 9.27, 16.14], [4.29, 13.23, 17.51], [3.27, 10.37, 17.52], [2.66, 12.2, 18.02], [1.64, 13.89, 18.34], [0.0, 9.0, 18.62], [1.02, 11.47, 18.9], [0.0, 13.16, 19.22], [2.04, 7.62, 19.72], [3.68, 12.14, 19.74], [4.29, 8.73, 21.1], [0.61, 13.24, 21.12], [2.66, 7.71, 21.62], [1.63, 9.37, 21.95], [2.72, 11.88, 22.13], [3.67, 14.37, 22.51], [5.31, 8.62, 22.82], [4.62, 10.41, 23.21], [3.67, 7.62, 23.35], [1.59, 11.52, 24.43], [0.52, 8.83, 24.8], [5.23, 10.69, 25.06], [4.27, 12.38, 24.9], [2.91, 7.68, 26.04], [3.57, 10.28, 26.14], [2.65, 12.01, 26.0], [2.44, 13.81, 26.29], [0.86, 11.24, 26.78], [4.5, 6.26, 45.06], [4.12, 4.77, 44.62], [2.63, 4.2, 44.51], [5.31, 3.79, 43.94], [5.07, 2.09, 43.68], [1.45, 4.57, 43.4], [1.25, 6.26, 43.1], [3.93, 6.85, 42.48], [2.38, 2.12, 42.02], [1.96, 3.8, 41.95], [2.22, 6.26, 40.49], [1.83, 4.58, 40.41], [0.3, 4.36, 39.88], [2.96, 3.8, 39.35], [2.71, 2.12, 39.02], [4.41, 4.58, 38.8], [4.17, 6.26, 38.47], [1.51, 6.81, 37.95], [5.3, 2.12, 37.41], [4.9, 3.8, 37.33], [5.17, 6.26, 35.88], [4.77, 4.58, 35.8], [3.24, 4.36, 35.26], [0.59, 3.8, 34.73], [0.34, 2.12, 34.41], [2.04, 4.58, 34.18], [1.79, 6.26, 33.86], [4.45, 6.81, 33.33], [2.94, 2.11, 32.79], [2.56, 3.79, 32.74], [2.71, 6.25, 31.26], [2.36, 4.56, 31.23], [0.77, 4.36, 30.9], [3.49, 3.8, 30.11], [3.38, 2.1, 29.76], [4.97, 4.62, 29.75], [4.66, 6.26, 29.38], [2.02, 6.74, 28.6], [0.76, 2.29, 28.24], [0.46, 3.96, 28.39], [4.5, 1.35, 45.06], [4.12, 14.6, 44.62], [2.63, 14.03, 44.51], [5.31, 13.62, 43.94], [5.07, 11.92, 43.68], [1.45, 14.4, 43.4], [1.25, 1.35, 43.1], [3.93, 1.94, 42.48], [2.38, 11.95, 42.02], [1.96, 13.63, 41.95], [2.22, 1.34, 40.49], [1.83, 14.41, 40.41], [0.3, 14.18, 39.88], [2.96, 13.63, 39.35], [2.71, 11.95, 39.02], [4.41, 14.4, 38.8], [4.17, 1.35, 38.47], [1.51, 1.9, 37.95], [5.3, 11.95, 37.41], [4.9, 13.63, 37.33], [5.17, 1.34, 35.88], [4.77, 14.41, 35.8], [3.24, 14.18, 35.26], [0.59, 13.63, 34.73], [0.34, 11.95, 34.41], [2.04, 14.4, 34.18], [1.79, 1.35, 33.86], [4.45, 1.9, 33.33], [2.93, 11.95, 32.79], [2.52, 13.63, 32.71], [2.91, 1.35, 31.25], [2.44, 14.42, 31.17], [0.91, 14.29, 30.63], [3.6, 13.65, 30.14], [3.38, 11.96, 29.82], [5.06, 14.4, 29.48], [4.83, 1.38, 29.06], [2.19, 1.73, 28.71], [0.61, 11.98, 28.32], [0.13, 13.53, 28.12], [4.5, 11.18, 45.06], [4.12, 9.68, 44.62], [2.63, 9.12, 44.51], [5.31, 8.71, 43.94], [5.07, 7.0, 43.68], [1.45, 9.49, 43.4], [1.25, 11.18, 43.1], [3.93, 11.76, 42.48], [2.38, 7.04, 42.02], [1.96, 8.72, 41.95], [2.22, 11.17, 40.49], [1.83, 9.5, 40.41], [0.3, 9.27, 39.88], [2.96, 8.72, 39.35], [2.71, 7.04, 39.02], [4.41, 9.49, 38.8], [4.17, 11.17, 38.47], [1.51, 11.73, 37.95], [5.3, 7.03, 37.41], [4.9, 8.71, 37.33], [5.17, 11.17, 35.88], [4.77, 9.49, 35.8], [3.24, 9.27, 35.26], [0.59, 8.72, 34.73], [0.34, 7.04, 34.41], [2.04, 9.49, 34.18], [1.79, 11.17, 33.86], [4.45, 11.73, 33.33], [2.92, 7.04, 32.8], [2.52, 8.72, 32.7], [2.79, 11.18, 31.25], [2.34, 9.5, 31.16], [0.82, 9.25, 30.64], [3.44, 8.71, 30.07], [3.18, 7.03, 29.8], [4.96, 9.4, 29.48], [4.78, 11.12, 29.25], [2.22, 11.73, 28.66], [0.39, 7.04, 28.26], [0.04, 8.63, 28.04]], "largest_force_eV_per_A": 0.062}, "run_times": ["structure search with the learned potential PET-MAD and D3 (228 atoms): 1,024 s on 16 vCPUs (AMD EPYC).", "r²SCAN+rVV10 potentials and edges of a bulk crystal in our DFT code, 2 runs (9 to 10 atoms): 5 to 12 s each on 16 vCPUs (AMD EPYC).", "HSE06 band edges of a bulk crystal in our DFT code, 2 runs (9 to 10 atoms): 7 to 8 s each on 16 vCPUs (AMD EPYC).", "r²SCAN+rVV10 relaxation of a slab in our DFT code, 3 runs (108 to 228 atoms): 146 to 1,854 s each on 16 vCPUs (AMD EPYC, Intel Xeon).", "r²SCAN+rVV10 single point of a slab in our DFT code, 3 runs (108 to 228 atoms): 41 to 259 s each on 16 vCPUs (AMD EPYC, Intel Xeon)."]}